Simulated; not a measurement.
{"reaction": "Ni(CH2CHCH2)Cp + BCl3 → NiCpCl + BCl2CH2CHCH2", "what": "Exchange of ligands in the gas: CH2CHCH2 on Ni changes places with Cl on the B of BCl3.", "abbreviations": {"Cp": "cyclopentadienyl, C5H5", "CH2CHCH2": "allyl"}, "about": "One reaction of two uncharged molecules in the gas. The first is a precursor for atomic layer or chemical vapour deposition, a fragment of one or the product of its earlier exchanges, and the other a co-reactant, etchant, by-product or radical that it may meet. Such reactions run where doses overlap, and are only analogues of those on a surface. The reaction was listed by rule, so the same pair may react faster in another way, and its molecules may never have been made. Each is taken as a monomer, though some, such as BH3 and many of Al's, dimerise. Formulas show which atoms are joined, and no multiple bonds.", "method": {"program": "PySCF 2.15.1, in Gaussian basis sets with density fitting. Elements beyond Kr have scalar-relativistic core potentials, and lighter ones no relativity.", "search": "The learned potential OrbMol-v2 searched each molecule's shapes, conformers and spins. It sought the path from random guesses with the bonds half made, and by drawing the free molecules together, and followed each saddle down on both sides. Isomers of one complex are taken to interconvert freely.", "structures": "The lowest few forms of each molecule and the lowest path's saddles were relaxed in ωB97X-D3(BJ), in def2-TZVP with def2-SVP on C and H. So were that path's intermediates, and the reactants' complex and the deepest one where the potential binds them by over 34 kJ/mol, in one whole spin. That functional also gave the harmonic vibrations (by finite differences), the dipoles, the Mayer bond orders and the Hirshfeld charges, whose free atoms are spherical, spin-restricted Hartree–Fock ones.", "energies": "Single points on those structures in def2-TZVPD, with no counterpoise correction. ωB97M-V is the main method, and each molecule has the spin that is lowest in it. Open shells are unrestricted, and so is a singlet saddle, pair's complex or molecule with a partly filled d shell, where ωB97X-D3(BJ) finds that lower. Those states were tested for stability only in that functional, from which the others start. The d⁰ molecules of Cr, Ru and Os were tested too, unless a doubt says otherwise, but are taken as open shells only where all four functionals prefer that by 8 kJ/mol or more, since exact exchange favours it. Other singlet molecules are restricted and untested. r²SCAN has no exact exchange, and usually puts barriers too low. Spin–orbit coupling is left out, but for the levels of free O, OH and halogen atoms, which are from separate first-order PBE0 runs in our DFT code.", "CCSD(T)": "On restricted Hartree–Fock orbitals with a frozen core, in def2-TZVPP, plus MP2's change on going to def2-QZVPP. It isn't extrapolated to a complete basis. Transition metals' outer s and p shells, and the d shells of Ga to Br and In to I, are correlated in these valence bases with no counterpoise correction, which overbinds their saddles and complexes (by up to 26 kJ/mol, or 39%, in a few tests in MP2).", "thermal_terms": "Ideal gases at 1 bar, of rigid rotors with unscaled harmonic vibrations, each in one conformer. The entropy of modes under about 100 cm⁻¹ is damped by Grimme's formula. All the methods share these terms.", "rates": "Transition-state theory from the free reactants over each saddle, with Eckart's tunnelling. That is in series with their meeting, as hard spheres 5 Å across, and with the products' parting, by detailed balance with such a meeting (or for a single product, with its falling apart at kT/h). They're forward rates, in the limit of high pressure, with any complex in a steady state. An error of 10 kJ/mol changes one eightfold at 300 °C. The shared entropies' error can be tenfold too, and isn't in the spread."}, "known_errors": ["Against measurements on small molecules, ωB97M-V missed three of our five marks. Its reaction enthalpies are off by 7 kJ/mol on average (8%) in 27 cases with no transition metal, which passed, and by 20 (24%) in 14 with one, which missed. Its 16 rates of abstraction are off threefold on average, which passed. Its 12 other rates are off twentyfold, and their changes between like cases by 106%, which missed. The worst are its only two of transition metals: Ti(NMe2)4 with NH3 is ten million times too slow, for no known reason, and Fe(CO)4 with H2, which changes spin, 20,000 times too fast. Its 20 activation energies are off by 7 kJ/mol (42%), which missed. In that order CCSD(T), which lacks that Ti case, is off by 6%, 16%, elevenfold, eightfold and 21%. Four more cases have no calculated rate. Nearly all the rates are of silanes and germanes, and none is of Mo, W, Ru, Rh or Ir, nor of an exchange between centres, a silylation, an addition to an oxo or a transfer of O.", "In 47 random cases with a rate, most of them small, a separate search from other random starts gave one over ten times higher in 1 (2%), by 300,000 times, and over ten times lower in 2.", "DFT refines only the potential's lowest saddle for a stage, unless that fails. "], "molecules": {"Ni(CH2CHCH2)Cp": {"spin": "singlet", "reacting_bonds": ["Ni–C 1.94 Å, order 0.55; summed over that group's 3 donor atoms, 1.96"], "charges_e": ["Ni +0.10"], "dipole_D": 0.98, "symmetry_number": 1}, "BCl3": {"spin": "singlet", "reacting_bonds": ["B–Cl 1.74 Å, order 1.33"], "charges_e": ["B +0.16"], "dipole_D": 0.0, "symmetry_number": 6}, "NiCpCl": {"spin": "triplet", "reacting_bonds": ["Ni–Cl 2.10 Å, order 1.02"], "charges_e": ["Ni +0.26"], "dipole_D": 4.03, "symmetry_number": 5}, "BCl2CH2CHCH2": {"spin": "singlet", "reacting_bonds": ["B–C 1.57 Å, order 1.14"], "charges_e": ["B +0.18"], "dipole_D": 1.27, "symmetry_number": 1}}, "reaction_enthalpy_at_298_K_kJ_mol": {"ωB97M-V": -16.5, "PW6B95-D3(BJ)": -13.8, "PBE0-D3(BJ)": -15.4, "r²SCAN-D4": 28.5, "CCSD(T)": 41.1, "range": "57.6 kJ/mol, 250% of their mean size", "signs": "differ"}, "of_which_zero_point_kJ_mol": -1.8, "reaction_entropy_at_298_K_J_mol_K": 43.9, "ωB97M-V_reaction_free_energy_at_1_bar_kJ_mol": {"100 °C": -32.1, "200 °C": -35.3, "300 °C": -38.3, "400 °C": -41.1}, "paths": [{"whole_spin": "singlet", "tries": 200, "path": "The lowest found. A lower one may exist.", "stages": [{"imaginary_mode_cm-1": "153i", "enthalpy_over_the_free_reactants_at_298_K_kJ_mol": {"ωB97M-V": 30.3, "PW6B95-D3(BJ)": 33.9, "PBE0-D3(BJ)": 27.1, "r²SCAN-D4": 48.3, "range": "21.2 kJ/mol, 61% of their mean size", "signs": "agree"}, "of_which_zero_point_kJ_mol": 1.2, "entropy_at_298_K_J_mol_K": -177.0, "parting": ["Ni–C 2.04 Å, order 0.52; summed over that group's 3 donor atoms, 1.20", "B–Cl 1.90 Å, order 0.98"], "forming": ["Ni–Cl 3.03 Å, order 0.15", "B–C 1.62 Å, order 0.93"], "charge_on_the_first_reactants_atoms_e": 0.54, "spin_on_them": -0.01, "structure_Å": "Ni 0.00 0.00 0.00; C -1.42 -1.54 0.56; H -0.71 -2.13 1.14; H -1.96 -2.06 -0.24; C -1.79 -0.28 0.95; H -2.62 0.23 0.47; C -1.00 0.49 1.98; H 0.12 0.51 1.72; H -0.97 -0.03 2.94; C 1.35 -1.22 -1.16; H 1.40 -2.31 -1.10; C 0.43 -0.46 -2.00; H -0.30 -0.89 -2.68; C 0.70 0.92 -1.83; H 0.18 1.74 -2.30; C 1.66 1.02 -0.78; H 2.01 1.95 -0.34; C 2.10 -0.31 -0.41; H 2.85 -0.54 0.34; Cl -1.25 2.74 0.32; B -1.41 2.06 2.08; Cl -3.16 2.21 2.65; Cl -0.23 2.93 3.19"}, {"no_barrier": "On the potential the free products can fall together into an intermediate with both the old and the new bonds with no barrier. ωB97X-D3(BJ) single points at 18 places on that approach, from +62 to +17 kJ/mol over those molecules in their lowest spins, show none over 4 kJ/mol, though one between two of them wouldn't show, and that functional and basis tend to bind more than ωB97M-V does."}], "lowest_complexes_found": [{"what": "an intermediate with both the old and the new bonds", "enthalpy_over_the_free_reactants_at_298_K_kJ_mol": {"ωB97M-V": -70.0, "PW6B95-D3(BJ)": -60.4, "PBE0-D3(BJ)": -68.9, "r²SCAN-D4": -59.2, "range": "10.8 kJ/mol, 17% of their mean size", "signs": "agree"}, "entropy_at_298_K_J_mol_K": -180.3, "parting": ["Ni–C 2.05 Å, order 0.62; summed over that group's 3 donor atoms, 1.15", "B–Cl 2.01 Å, order 0.71"], "forming": ["Ni–Cl 2.20 Å, order 0.66", "B–C 1.61 Å, order 1.06"], "charge_on_the_first_reactants_atoms_e": 0.31}]}, {"whole_spin": "triplet", "tries": 184, "path": "The lowest found. A lower one may exist.", "stages": [{"saddle_between": "the reactants' complex and the products' complex, by descents in DFT", "imaginary_mode_cm-1": "187i", "enthalpy_over_the_free_reactants_at_298_K_kJ_mol": {"ωB97M-V": 68.9, "PW6B95-D3(BJ)": 65.3, "PBE0-D3(BJ)": 64.2, "r²SCAN-D4": 89.3, "range": "25.1 kJ/mol, 35% of their mean size", "signs": "agree"}, "of_which_zero_point_kJ_mol": -3.3, "entropy_at_298_K_J_mol_K": -147.7, "parting": ["Ni–C 2.09 Å, order 0.41; summed over that group's 3 donor atoms, 1.41", "B–Cl 1.78 Å, order 1.12"], "forming": ["Ni–Cl 2.53 Å, order 0.28", "B–C 2.70 Å, order 0.20"], "charge_on_the_first_reactants_atoms_e": -0.05, "spin_on_them": 1.93, "structure_Å": "Ni 0.00 0.00 0.00; C -1.85 -1.46 0.20; H -1.53 -1.98 1.10; H -2.15 -2.07 -0.66; C -2.08 -0.10 0.21; H -2.50 0.35 -0.70; C -1.59 0.79 1.23; H -1.71 0.42 2.25; H -1.81 1.86 1.12; C 1.56 -0.54 -1.44; H 2.06 -1.51 -1.42; C 0.40 -0.21 -2.19; H -0.16 -0.90 -2.82; C 0.09 1.15 -1.94; H -0.76 1.70 -2.35; C 1.06 1.67 -1.05; H 1.09 2.69 -0.65; C 1.97 0.63 -0.74; H 2.83 0.71 -0.07; Cl -0.29 0.45 4.32; B 0.59 0.53 2.81; Cl 1.07 -1.02 2.06; Cl 1.47 1.99 2.43"}]}], "rates": {"whole_spin": "singlet", "°C": [100, 200, 300, 400], "log10_rate_constant_cm3_per_molecule_and_s": {"ωB97M-V": [-20.0, -18.9, -18.3, -17.7], "PW6B95-D3(BJ)": [-20.5, -19.3, -18.6, -18.0], "PBE0-D3(BJ)": [-19.5, -18.6, -18.0, -17.5], "r²SCAN-D4": [-22.5, -20.9, -19.9, -19.1], "range": [3.0, 2.3, 1.9, 1.6]}, "ωB97M-V_log10_chance_per_collision": [-10.4, -9.4, -8.8, -8.3], "ωB97M-V_limited_at_300_°C_by": "a saddle", "ωB97M-V_tunnelling_factor_at_the_highest_saddle": [1.0, 1.0, 1.0, 1.0]}, "doubts": ["Some of these results are doubtful; see the notes after them."], "notes_on_the_results": {"doubts": ["CCSD(T) is unsure for Ni(CH2CHCH2)Cp, whose T1 diagnostic is 0.048.", "The singlet saddle mixes spins (⟨S²⟩ is 0.49 in ωB97M-V, for 0), so one determinant describes it poorly, and nothing was projected out.", "The rate is the singlet path's, which the products in their lowest spins can reach only by a change of spin. That crossing wasn't calculated, and can make it far slower, unless they can first form in that spin at little cost."]}, "run_times": ["search over shapes, conformers and spins, with the learned potential OrbMol-v2, 4 runs (4 to 19 atoms): 11 to 191 s each on 4 vCPUs (AMD EPYC, Intel Xeon).", "ωB97X-D3(BJ) relaxations and vibrations, and single points in four functionals, in PySCF, 3 runs (11 to 19 atoms): 363 to 1,217 s each on 8 vCPUs (AMD EPYC, Intel Xeon).", "ωB97X-D3(BJ) relaxations and vibrations, and single points in four functionals, in PySCF (4 atoms): 66 s on 4 vCPUs (AMD EPYC).", "search for a reaction's path, with the learned potential OrbMol-v2, 4 runs (23 atoms): 822 to 1,298 s each on 16 vCPUs (AMD EPYC, Intel Xeon).", "ωB97X-D3(BJ) saddle search and vibrations, and single points in four functionals, in PySCF, 2 runs (23 atoms): 7,602 to 7,897 s each on 16 vCPUs (AMD EPYC).", "ωB97X-D3(BJ) single points along a path, in PySCF (23 atoms): 3,667 s on 16 vCPUs (AMD EPYC).", "ωB97X-D3(BJ) relaxation of a complex, its vibrations, and single points in four functionals, in PySCF (23 atoms): 5,626 s on 16 vCPUs (AMD EPYC).", "CCSD(T) in a triple-zeta basis, and MP2 in that and a quadruple-zeta one, in PySCF, 2 runs (12 to 19 atoms): 6,221 to 7,121 s each on 32 vCPUs (AMD EPYC).", "CCSD(T) in a triple-zeta basis, and MP2 in that and a quadruple-zeta one, in PySCF (4 atoms): 63 s on 4 vCPUs (AMD EPYC).", "CCSD(T) in a triple-zeta basis, and MP2 in that and a quadruple-zeta one, in PySCF (11 atoms): 392 s on 8 vCPUs (AMD EPYC)."]}